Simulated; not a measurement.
{"subject": "a clean grain boundary", "material": "MoP (WC type)", "boundary": "(41-54) twin boundary", "method": "Plane-wave PAW DFT in our DFT code, at 0 K, without vibrations or spin–orbit coupling. The cell is a periodic bicrystal of 100 atoms, with two equivalent boundaries about 12 Å apart. r²SCAN relaxed its atoms (to 0.01 eV/Å, from a shaken start in place of the program's test for saddles) and its third vector, with the other two held at r²SCAN's bulk lattice. The boundary's energy is the bicrystal's excess over the perfect crystal, on the same k-points in the plane. The work of separation is the energy to part one boundary into two faces in the same repeat, so it has no plastic work and no larger reconstruction. The faces are as the cut leaves them, and may keep part of the boundary. r²SCAN relaxed the faces on a coarser mesh, and their energy is on the bicrystal's. The values in PBEsol and RPBE are single points on r²SCAN's structures, scaled evenly to each method's own bulk volume. The bicrystal's mesh has 60 k-points, a Gaussian smearing of 0.15 eV is extrapolated to none, and the smooth cutoff's middle is 450 eV in r²SCAN, 450 eV in PBEsol and 450 eV in RPBE. The search for lower electronic states was on for these energies.", "search": "Potentials only proposed the structures. 441 trials, many with annealing, varied the grains' slide and the boundary's number of atoms, in repeats of up to 2 coincidence cells, at the crystal's own composition. Most ran on the learned potential NEP89, and the learned potential PET-MAD ranked the best. The first two searches, which were independent, ended on the same energy. r²SCAN relaxed 4 candidates, and this is the lowest that ended soundly, or the simplest within 0.003 J/m² plus 0.7% of it. The cut is the weakest that the potential found among 92 flat and wavy ones, with the two weakest compared in r²SCAN.", "lab_check": "Our energies of conducting compounds' boundaries have no lab check, as we found no usable measurement.", "our_tests": "These are of samples from all our crystals. Of 62 boundaries searched again, about three times as long and from other seeds, 4 fell by 3 to 5% in energy and no other by over 1%. In 30, grains 1.7 times as thick changed the energy by 1.3% on average (at most 6.5%), and the excess volume by 0.03 Å (10% of its mean). Relaxing 13 again, with no symmetry and the program's own tolerances and test for saddles, left 12 within 0.5%, while one grain of the other transformed. On six, VASP's r²SCAN was within 3% of our DFT code's in the work of separation, and in the energy within 4%, or 0.003 J/m² for a twin of 0.02.", "doubts": ["Its work of separation is an upper bound, as a larger repeat or a further search may find a weaker cut."], "geometry": {"relation": "The upper grain is the lower one turned by 180° about the boundary's normal.", "disorientation_deg": 77, "lower_grain's_directions": {"x": "[2-1-1-3]"}, "r²SCAN_lattice_constants_A": [3.235, 3.235, 3.181], "in_series": ["twins by 180° about the boundary's normal"]}, "boundary_energy_J_m2": {"r²SCAN": 1.829, "PBEsol": 1.821, "RPBE": 1.636}, "work_of_separation_J_m2": {"r²SCAN": 2.64, "PBEsol": 3.1, "RPBE": 2.19}, "agreement": "The methods agree on the sign of the boundary's energy, and span 11% of r²SCAN's value. The methods agree on the sign of the work of separation, and span 34% of r²SCAN's value.", "r²SCAN_plain_faces": {"about": "r²SCAN relaxed the perfect crystal's slab, 14 Å thick or more and in its smallest repeat, at the flat cut on this plane that the potential found weakest. Where the grains' planes differ, it's the mean of their two slabs. The work to those faces is the work of that cleaving less the boundary's energy.", "work_of_cleaving_the_perfect_crystal_J_m2": 4.48, "work_of_separation_to_those_faces_J_m2": 2.65}, "r²SCAN_form": {"about": "A bond joins unlike atoms within 3.07 Å, so any between like atoms go uncounted. An atom is disturbed if its nearest shells, of twelve or more atoms, lie, as a root mean square, over a tenth of the shortest bond from their places in either grain. A hole's radius is the distance from its middle to the nearest nucleus. Counts are for one boundary.", "excess_volume_A3_per_A2": 0.25, "repeat_in_coincidence_cells": 1, "repeat's_area_A2": 59.5, "the_boundary's_plane_is": "no mirror or glide plane", "disturbed_atoms_per_nm2": 33.6, "net_bonds_missing_per_nm2": 6.7, "bonds_cut_in_separation_per_nm2": 16.8, "shortest_distances_A": {"bicrystal": {"Mo–Mo": 2.82, "Mo–P": 2.34, "P–P": 2.22}, "bulk": {"Mo–Mo": 3.18, "Mo–P": 2.45, "P–P": 3.18}}, "roomiest_hole's_radius_A": {"bicrystal": 2.21, "bulk": 2.03}}, "r²SCAN_sites": {"about": "The 12 most disturbed of the boundary's unlike sites, and then the bulk's.", "columns": ["element", "height_over_the_boundary_A", "in_each_repeat", "bonds", "shortest_bond_A", "mean_bond_A", "voronoi_volume_A3", "bader_charge_e"], "rows": [["P", -0.34, 1, 4, 2.42, 2.48, 16.3, -0.54], ["Mo", -0.44, 1, 5, 2.38, 2.45, 15.3, 0.69], ["Mo", 0.64, 1, 5, 2.34, 2.43, 14.3, 0.62], ["Mo", -0.99, 1, 5, 2.38, 2.43, 14.9, 0.7], ["P", -0.87, 1, 6, 2.38, 2.44, 14.5, -0.84], ["P", 1.32, 1, 4, 2.4, 2.46, 16.6, -0.58], ["Mo", -1.26, 1, 6, 2.41, 2.46, 15.0, 0.8], ["P", 1.84, 1, 6, 2.39, 2.48, 15.0, -0.88], ["Mo", -1.67, 1, 6, 2.44, 2.51, 15.6, 0.86], ["P", 0.59, 1, 6, 2.37, 2.41, 13.2, -0.81], ["Mo", 1.9, 1, 6, 2.39, 2.45, 14.7, 0.81], ["P", 0.64, 1, 6, 2.45, 2.56, 16.0, -0.89], ["Mo", "bulk", null, 6, 2.45, 2.45, 14.4, 0.81], ["P", "bulk", null, 6, 2.45, 2.45, 14.4, -0.81]]}, "r²SCAN_other_forms": [{"repeat_in_coincidence_cells": 1, "boundary_energy_J_m2": 1.844, "excess_volume_A3_per_A2": 0.28}, {"repeat_in_coincidence_cells": 2, "boundary_energy_J_m2": 1.916, "excess_volume_A3_per_A2": 0.32}], "r²SCAN_structure": {"about": "The relaxed bicrystal, in Cartesian Å. One boundary lies at z = 12.37, and the other at about 0.", "cell": [[4.537, 0.0, 0.0], [2.154, 13.111, 0.0], [0.0, 0.0, 24.744]], "atoms": ["P 0.70 0.30 0.59", "Mo 6.12 11.36 0.64", "P 4.01 3.33 0.64", "Mo 2.93 1.07 0.94", "Mo 1.75 4.05 1.26", "P 2.64 6.27 1.32", "P 1.61 9.25 1.84", "Mo 5.02 7.14 1.90", "Mo 3.88 10.06 2.38", "P 5.00 12.27 2.48", "P 1.75 2.16 2.79", "Mo 2.76 13.07 2.93", "P 5.11 5.10 3.22", "Mo 4.00 2.93 3.23", "Mo 2.81 5.93 3.75", "P 3.92 8.13 3.82", "Mo 1.66 8.90 4.32", "P 2.78 11.06 4.33", "P 4.01 1.00 4.78", "Mo 5.06 11.87 4.83", "P 2.87 3.96 5.20", "Mo 1.75 1.78 5.24", "Mo 5.13 4.75 5.70", "P 1.70 6.92 5.74", "Mo 3.96 7.72 6.24", "P 5.10 9.88 6.28", "P 3.93 12.89 6.72", "Mo 2.83 10.68 6.75", "P 0.63 2.79 7.15", "Mo 4.05 0.57 7.18", "Mo 2.89 3.59 7.63", "P 4.02 5.77 7.67", "Mo 1.74 6.57 8.18", "P 2.89 8.72 8.24", "P 6.27 11.69 8.65", "Mo 5.15 9.52 8.72", "P 2.91 1.61 9.03", "Mo 4.00 12.49 9.11", "Mo 0.63 2.41 9.55", "P 1.77 4.59 9.58", "Mo 4.04 5.37 10.10", "P 5.22 7.54 10.22", "P 4.06 10.54 10.69", "Mo 2.94 8.36 10.70", "P 0.64 0.38 10.95", "Mo 6.31 11.30 11.11", "Mo 2.86 1.26 11.38", "P 3.98 3.39 11.51", "Mo 1.75 4.10 11.93", "P 2.66 6.33 12.03", "P 6.00 12.81 12.96", "Mo 0.57 1.75 13.01", "P 2.68 9.78 13.01", "Mo 3.76 12.04 13.31", "Mo 4.94 9.06 13.64", "P 4.05 6.84 13.69", "P 5.08 3.86 14.21", "Mo 1.67 5.97 14.27", "Mo 2.81 3.05 14.75", "P 1.69 0.85 14.85", "P 4.94 10.95 15.16", "Mo 3.93 0.04 15.30", "P 1.58 8.02 15.59", "Mo 2.69 10.18 15.61", "Mo 3.88 7.18 16.12", "P 2.77 4.98 16.19", "Mo 5.04 4.21 16.69", "P 3.91 2.05 16.70", "P 2.69 12.12 17.16", "Mo 1.63 1.24 17.20", "P 3.82 9.15 17.57", "Mo 4.94 11.33 17.61", "Mo 1.56 8.36 18.07", "P 4.99 6.19 18.11", "Mo 2.73 5.39 18.61", "P 1.59 3.23 18.66", "P 2.76 0.22 19.09", "Mo 3.86 2.43 19.12", "P 6.07 10.32 19.53", "Mo 2.64 12.54 19.55", "Mo 3.80 9.52 20.00", "P 2.68 7.35 20.05", "Mo 4.95 6.54 20.55", "P 3.80 4.39 20.61", "P 0.43 1.42 21.02", "Mo 1.54 3.60 21.09", "P 3.78 11.50 21.40", "Mo 2.70 0.62 21.48", "Mo 6.06 10.70 21.92", "P 4.92 8.52 21.95", "Mo 2.65 7.74 22.47", "P 1.47 5.58 22.59", "P 2.63 2.57 23.06", "Mo 3.75 4.75 23.07", "P 6.05 12.73 23.32", "Mo 0.38 1.81 23.49", "Mo 3.83 11.85 23.75", "P 2.71 9.72 23.88", "Mo 4.94 9.02 24.30", "P 4.04 6.78 24.40"]}, "notes_on_the_results": {"doubts": ["In r²SCAN, PBEsol and RPBE the cleaved cell is spin-polarised."]}, "run_times": ["search for the boundary's low forms, on the learned potential NEP89 (in LAMMPS) and the learned potential PET-MAD, 2 runs: 450 to 485 s each on 16 vCPUs (AMD EPYC).", "r²SCAN relaxation of the bulk, in our DFT code (2 atoms): 25 s on 16 vCPUs (AMD EPYC).", "r²SCAN relaxation of one form of the boundary, with single points of it and of the perfect crystal, in our DFT code, 3 runs (96 to 100 atoms): 592 to 1,094 s each on 16 vCPUs (Intel Xeon).", "r²SCAN relaxation of one form of the boundary, with single points of it and of the perfect crystal, in our DFT code (196 atoms): 869 s on 32 vCPUs (Intel Xeon).", "r²SCAN single points of the bicrystal and the perfect crystal, in our DFT code, 3 runs (96 to 196 atoms): 45 to 101 s each on one H100.", "search for the weakest cut, on the learned potential PET-MAD (100 atoms): 146 s on 16 vCPUs (Intel Xeon).", "r²SCAN relaxation and single point of the cleaved cell, in our DFT code, 3 runs (58 to 100 atoms): 165 to 276 s each on one H100.", "PBEsol relaxation of the bulk, in our DFT code (2 atoms): 21 s on 16 vCPUs (AMD EPYC).", "PBEsol single points of the bicrystal and the perfect crystal, in our DFT code (100 atoms): 32 s on one H100.", "PBEsol single point of the cleaved cell, in our DFT code (100 atoms): 45 s on one H100.", "RPBE relaxation of the bulk, in our DFT code (2 atoms): 25 s on 16 vCPUs (AMD EPYC).", "RPBE single points of the bicrystal and the perfect crystal, in our DFT code (100 atoms): 31 s on one H100.", "RPBE single point of the cleaved cell, in our DFT code (100 atoms): 72 s on one H100.", "search for the perfect crystal's weakest flat cut, on the learned potential PET-MAD (58 atoms): 37 s on 8 vCPUs (AMD EPYC)."]}